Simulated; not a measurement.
{"series": "Reactions with SnCl4 in the gas: exchange of ligands, by its Sn–Cl, at a precursor's CH3", "what_changes": "the precursor, which may be a fragment of one or the product of its earlier exchanges, and may never have been made", "about": "These values are gathered from the members' own records, and the series may have further members that aren't given here. A pair of members is compared in the methods that have both. The methods disagree on it if two put it in opposite orders, each by more than any stated margin, and it's otherwise too close to tell if one is within that margin. Signs are counted likewise. A percentage is null where the mean size is within the margin. Agreement between methods doesn't show that they're right.", "quantities": [{"quantity": "the reaction's enthalpy at 298 K, in kJ/mol", "methods_and_checks": ["Single points in def2-TZVPD in PySCF, on ωB97X-D3(BJ) structures (or in a few cases ωB97X-V's) that the learned potential OrbMol-v2 proposed, with harmonic thermal terms. Each is one reaction of free molecules in the gas, which was listed by rule, and the pair may react faster in another way. Against measurements on small molecules, ωB97M-V missed three of our five marks. Its reaction enthalpies are off by 7 kJ/mol on average (8%) in 27 cases with no transition metal, which passed, and by 20 (24%) in 14 with one, which missed. Its 16 rates of abstraction are off threefold on average, which passed. Its 12 other rates are off twentyfold, and their changes between like cases by 106%, which missed. The worst are its only two of transition metals: Ti(NMe2)4 with NH3 is ten million times too slow, for no known reason, and Fe(CO)4 with H2, which changes spin, 20,000 times too fast. Its 20 activation energies are off by 7 kJ/mol (42%), which missed. In that order CCSD(T), which lacks that Ti case, is off by 6%, 16%, elevenfold, eightfold and 21%. Four more cases have no calculated rate. Nearly all the rates are of silanes and germanes, and none is of Mo, W, Ru, Rh or Ir, nor of an exchange between centres, a silylation, an addition to an oxo or a transfer of O."], "members": [{"member": "Al(CH3)2Cl + SnCl4 → Al(CH3)Cl2 + Sn(CH3)Cl3", "note": "Its own record has doubts.", "ωB97M-V": -87.9, "PW6B95-D3(BJ)": -87.1, "PBE0-D3(BJ)": -87.5, "r²SCAN-D4": -88.5}, {"member": "AlH(CH3)2 + SnCl4 → AlH(CH3)Cl + Sn(CH3)Cl3", "note": "Its own record has doubts.", "ωB97M-V": -101.1, "PW6B95-D3(BJ)": -100.2, "PBE0-D3(BJ)": -100.6, "r²SCAN-D4": -101.1}, {"member": "In(CH3)3 + SnCl4 → In(CH3)2Cl + Sn(CH3)Cl3", "ωB97M-V": -94.7, "PW6B95-D3(BJ)": -96.7, "PBE0-D3(BJ)": -97.0, "r²SCAN-D4": -98.6}], "agreement": {"margin": 4.0, "all methods": {"on_each_member's_sign": {"agree": 3, "disagree": 0}, "on_each_pair's_order": {"agree": 2, "disagree": 0, "too_close_to_tell": 1}}, "PW6B95-D3(BJ) against ωB97M-V": {"on_each_member's_sign": {"agree": 3, "disagree": 0}, "on_each_pair's_order": {"agree": 2, "disagree": 0, "too_close_to_tell": 1}, "mean_difference": -0.1, "mean_absolute_difference_as_percent_of_the_mean_size": 1.3, "mean_absolute_difference_in_changes_between_members_as_percent_of_their_mean_size": 22.0}, "PBE0-D3(BJ) against ωB97M-V": {"on_each_member's_sign": {"agree": 3, "disagree": 0}, "on_each_pair's_order": {"agree": 2, "disagree": 0, "too_close_to_tell": 1}, "mean_difference": -0.467, "mean_absolute_difference_as_percent_of_the_mean_size": 1.1, "mean_absolute_difference_in_changes_between_members_as_percent_of_their_mean_size": 21.2}, "r²SCAN-D4 against ωB97M-V": {"on_each_member's_sign": {"agree": 3, "disagree": 0}, "on_each_pair's_order": {"agree": 2, "disagree": 0, "too_close_to_tell": 1}, "mean_difference": -1.5, "mean_absolute_difference_as_percent_of_the_mean_size": 1.6, "mean_absolute_difference_in_changes_between_members_as_percent_of_their_mean_size": 29.5}}}, {"quantity": "the enthalpy of the fastest path's highest saddle over the free reactants at 298 K, in kJ/mol", "methods_and_checks": ["Single points in def2-TZVPD in PySCF, on ωB97X-D3(BJ) structures (or in a few cases ωB97X-V's) that the learned potential OrbMol-v2 proposed, with harmonic thermal terms. Each is one reaction of free molecules in the gas, which was listed by rule, and the pair may react faster in another way. Against measurements on small molecules, ωB97M-V missed three of our five marks. Its reaction enthalpies are off by 7 kJ/mol on average (8%) in 27 cases with no transition metal, which passed, and by 20 (24%) in 14 with one, which missed. Its 16 rates of abstraction are off threefold on average, which passed. Its 12 other rates are off twentyfold, and their changes between like cases by 106%, which missed. The worst are its only two of transition metals: Ti(NMe2)4 with NH3 is ten million times too slow, for no known reason, and Fe(CO)4 with H2, which changes spin, 20,000 times too fast. Its 20 activation energies are off by 7 kJ/mol (42%), which missed. In that order CCSD(T), which lacks that Ti case, is off by 6%, 16%, elevenfold, eightfold and 21%. Four more cases have no calculated rate. Nearly all the rates are of silanes and germanes, and none is of Mo, W, Ru, Rh or Ir, nor of an exchange between centres, a silylation, an addition to an oxo or a transfer of O."], "members": [{"member": "Al(CH3)2Cl + SnCl4 → Al(CH3)Cl2 + Sn(CH3)Cl3", "note": "Its own record has doubts.", "ωB97M-V": -4.2, "PW6B95-D3(BJ)": -14.7, "PBE0-D3(BJ)": -11.4, "r²SCAN-D4": -12.9}, {"member": "AlH(CH3)2 + SnCl4 → AlH(CH3)Cl + Sn(CH3)Cl3", "note": "Its own record has doubts.", "ωB97M-V": -5.3, "PW6B95-D3(BJ)": -10.0, "PBE0-D3(BJ)": -8.8, "r²SCAN-D4": -9.2}, {"member": "In(CH3)3 + SnCl4 → In(CH3)2Cl + Sn(CH3)Cl3", "ωB97M-V": 5.9, "PW6B95-D3(BJ)": 4.2, "PBE0-D3(BJ)": 6.5, "r²SCAN-D4": 3.0}], "agreement": {"margin": 4.0, "all methods": {"on_each_member's_sign": {"agree": 2, "disagree": 0, "too_close_to_tell": 1}, "on_each_pair's_order": {"agree": 2, "disagree": 0, "too_close_to_tell": 1}}, "PW6B95-D3(BJ) against ωB97M-V": {"on_each_member's_sign": {"agree": 3, "disagree": 0}, "on_each_pair's_order": {"agree": 2, "disagree": 0, "too_close_to_tell": 1}, "mean_difference": -5.63, "mean_absolute_difference_as_percent_of_the_mean_size": 109.7, "mean_absolute_difference_in_changes_between_members_as_percent_of_their_mean_size": 78.6}, "PBE0-D3(BJ) against ωB97M-V": {"on_each_member's_sign": {"agree": 3, "disagree": 0}, "on_each_pair's_order": {"agree": 2, "disagree": 0, "too_close_to_tell": 1}, "mean_difference": -3.37, "mean_absolute_difference_as_percent_of_the_mean_size": 73.4, "mean_absolute_difference_in_changes_between_members_as_percent_of_their_mean_size": 69.6}, "r²SCAN-D4 against ωB97M-V": {"on_each_member's_sign": {"agree": 2, "disagree": 0, "too_close_to_tell": 1}, "on_each_pair's_order": {"agree": 2, "disagree": 0, "too_close_to_tell": 1}, "mean_difference": -5.17, "mean_absolute_difference_as_percent_of_the_mean_size": 100.6, "mean_absolute_difference_in_changes_between_members_as_percent_of_their_mean_size": 51.8}}}]}